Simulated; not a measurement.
{"series": "Competing phases: perovskite AAlO₃, stress-free", "what_changes": "A", "about": "These values are gathered from the members' own records, and the series may have further members that aren't given here. A pair of members is compared in the methods that have both. The methods disagree on it if two put it in opposite orders, each by more than any stated margin, and it's otherwise too close to tell if one is within that margin. Signs are counted likewise. A percentage is null where the mean size is within the margin. Agreement between methods doesn't show that they're right.", "quantities": [{"quantity": "the ilmenite-type phase's energy over the perovskite one's, in meV per formula unit", "methods_and_checks": ["DFT in VASP at 0 K, in small ordered cells, from structures that the learned potential PET-MAD proposed. Each functional has its own relaxations, but for HSE06, which is on the r²SCAN+rVV10 structures. For such cells it has no check against measurements."], "members": [{"member": "Bi", "note": "It has no value, as its own record explains."}, {"member": "Dy", "r²SCAN+rVV10": 1032.7, "PBEsol": 935.9, "LDA": 1034.7, "HSE06": 916.2}, {"member": "Gd", "r²SCAN+rVV10": 1170.4, "PBEsol": 1052.0, "LDA": 1156.4, "HSE06": 1022.8}, {"member": "La", "note": "From some starts the learned potential relaxed the ilmenite-type cell into another structure, which it put about 402 meV per formula unit lower, so that cell is probably only metastable.", "r²SCAN+rVV10": 1627.4, "PBEsol": 1449.9, "LDA": 1586.6}, {"member": "Nd", "r²SCAN+rVV10": 1526.6, "PBEsol": 1347.5, "LDA": 1479.4}, {"member": "Pr", "r²SCAN+rVV10": 1621.5, "PBEsol": 1437.8, "LDA": 1573.2}, {"member": "Sm", "r²SCAN+rVV10": 1344.2, "PBEsol": 1189.0, "LDA": 1305.2, "HSE06": 1143.2}, {"member": "Y", "r²SCAN+rVV10": 1008.9, "PBEsol": 888.7, "LDA": 981.7, "HSE06": 886.6}], "agreement": {"margin": 1.5, "all methods": {"on_each_member's_sign": {"agree": 7, "disagree": 0}, "on_each_pair's_order": {"agree": 21, "disagree": 0}}, "PBEsol against r²SCAN+rVV10": {"on_each_member's_sign": {"agree": 7, "disagree": 0}, "on_each_pair's_order": {"agree": 21, "disagree": 0}, "mean_difference": -147.0, "mean_absolute_difference_as_percent_of_the_mean_size": 11.0, "mean_absolute_difference_in_changes_between_members_as_percent_of_their_mean_size": 13.0}, "LDA against r²SCAN+rVV10": {"on_each_member's_sign": {"agree": 7, "disagree": 0}, "on_each_pair's_order": {"agree": 21, "disagree": 0}, "mean_difference": -30.6, "mean_absolute_difference_as_percent_of_the_mean_size": 2.3, "mean_absolute_difference_in_changes_between_members_as_percent_of_their_mean_size": 6.8}, "HSE06 against r²SCAN+rVV10": {"on_each_member's_sign": {"agree": 4, "disagree": 0}, "on_each_pair's_order": {"agree": 6, "disagree": 0}, "mean_difference": -147.0, "mean_absolute_difference_as_percent_of_the_mean_size": 12.9, "mean_absolute_difference_in_changes_between_members_as_percent_of_their_mean_size": 24.4}}}, {"quantity": "the 4H hexagonal phase's energy over the perovskite one's, in meV per formula unit", "methods_and_checks": ["DFT in VASP at 0 K, in small ordered cells, from structures that the learned potential PET-MAD proposed. Each functional has its own relaxations, but for HSE06, which is on the r²SCAN+rVV10 structures. For such cells it has no check against measurements."], "members": [{"member": "Bi", "r²SCAN+rVV10": 206.0, "PBEsol": 245.1, "LDA": 327.5, "HSE06": 47.4}, {"member": "Dy", "r²SCAN+rVV10": 596.9, "PBEsol": 564.0, "LDA": 637.4, "HSE06": 527.0}, {"member": "Gd", "r²SCAN+rVV10": 574.8, "PBEsol": 553.5, "LDA": 615.1, "HSE06": 525.2}, {"member": "La", "r²SCAN+rVV10": 399.0, "PBEsol": 405.3, "LDA": 440.0, "HSE06": 368.4}, {"member": "Nd", "r²SCAN+rVV10": 484.0, "PBEsol": 475.5, "LDA": 518.1, "HSE06": 460.9}, {"member": "Pr", "r²SCAN+rVV10": 452.9, "PBEsol": 452.9, "LDA": 489.0, "HSE06": 445.9}, {"member": "Sm", "r²SCAN+rVV10": 527.0, "PBEsol": 516.8, "LDA": 566.0, "HSE06": 494.6}, {"member": "Y", "r²SCAN+rVV10": 578.9, "PBEsol": 534.9, "LDA": 605.8, "HSE06": 500.0}], "agreement": {"margin": 1.5, "all methods": {"on_each_member's_sign": {"agree": 8, "disagree": 0}, "on_each_pair's_order": {"agree": 27, "disagree": 1}}, "PBEsol against r²SCAN+rVV10": {"on_each_member's_sign": {"agree": 8, "disagree": 0}, "on_each_pair's_order": {"agree": 27, "disagree": 1}, "mean_difference": -8.94, "mean_absolute_difference_as_percent_of_the_mean_size": 4.2, "mean_absolute_difference_in_changes_between_members_as_percent_of_their_mean_size": 20.9}, "LDA against r²SCAN+rVV10": {"on_each_member's_sign": {"agree": 8, "disagree": 0}, "on_each_pair's_order": {"agree": 27, "disagree": 1}, "mean_difference": 47.4, "mean_absolute_difference_as_percent_of_the_mean_size": 9.9, "mean_absolute_difference_in_changes_between_members_as_percent_of_their_mean_size": 17.6}, "HSE06 against r²SCAN+rVV10": {"on_each_member's_sign": {"agree": 8, "disagree": 0}, "on_each_pair's_order": {"agree": 27, "disagree": 1}, "mean_difference": -56.3, "mean_absolute_difference_as_percent_of_the_mean_size": 11.8, "mean_absolute_difference_in_changes_between_members_as_percent_of_their_mean_size": 36.5}}}]}